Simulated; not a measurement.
{"material": "Fm-3m TiC(100) on P-1 In₄Sn₃O₁₂(01-1)", "family": "metals on semiconductors and insulators", "design": {"substrate": "In4Sn3O12", "film": "TiC", "fit": 1}, "method": "One abrupt interface between two stoichiometric slabs in vacuum, at 0 K, with the film strained to the substrate. Indices are on the axes of each space group's standard setting. Each crystal was relaxed beforehand in r²SCAN+rVV10 in VASP. The learned potential PET-MAD ranked its faces and endings, and with D3 chose the arrangement, and but for magnetic metals and some other magnets set the film's thinning and inner displacements and each slab's far face, which DFT holds as they are. r²SCAN+rVV10 in our DFT code (PAW, 480 eV, dipole correction) relaxed up to 6 Å on each side of the interface, and the same atoms of each slab alone, for up to three pairs of endings. The values are those of the pair with the highest work of separation less the cost of its two cuts, which is the potential's less what the bare slabs gain in DFT. Band edges are those of the unstrained bulk crystals in HSE06, plus any spin–orbit shift from r²SCAN in VASP, lined up by the atoms' potentials in each slab's middle, and followed to the interface along any field there.", "check_against_measurements": {"summary": "The barriers were compared with published measurements on 249 pairs, whatever face was measured and with a pair's two barriers related by its measured gap, and were 0.45 eV off for electrons and 0.53 for holes (root mean square), with the largest misses on wide gaps. Their differences between two substrates under one metal beat predicting none, though for electrons only narrowly without the gaps of over 5 eV, but those between two metals on one substrate didn't: they were 0.44 eV off against 0.38, though 70% of those measured at 0.2 eV or more had the right sign. The works were compared with those of 62 pairs, mostly from liquid drops on ceramics or glass and then raised by 28% (the median by which the solid metals' calculated surface energies exceed their liquids' measured surface tensions), and were 0.76 J/m² too high on average, most of all on nitrides, SiC and diamond, and their differences were worse than predicting none (1.04 against 0.54 J/m²). The dipole is unchecked. Where two metals' barriers were calculated to differ by 0.65 eV or more, the measured difference was typically a third of that, so a ranking of metals is the calculation's, and may not hold in real contacts. The 25 electron barriers that were calculated at 0.6 eV or less, with 1.5 eV or more for holes, were 0.5 eV too low on average. About a fifth of the library was added after this comparison: most of its magnets, ordered alloys and semimetals, every crystal of over 24 atoms, and those with Pr, Nd or a noble gas. Eleven electron barriers with those metals, seven of them Cr's, were then 0.77 eV off, or 0.43 without Cr on BN, which was 2.2 eV too low. Three more were stopped unfinished.", "properties": {"electron barrier": {"bar": "missed, with an error in a change of substrate of 0.63 eV, against a bar of 0.40 and 1.31 for predicting no change", "least_change_taken_as_resolved": "0.65 eV"}, "hole barrier": {"bar": "missed, with an error in a change of substrate of 0.80 eV, against a bar of 0.40 and 1.71 for predicting no change", "least_change_taken_as_resolved": "0.8 eV"}}, "failed": {"a barrier's change between two metals on one substrate": "an error of 0.44 eV, against a bar of 0.40 and 0.38 for predicting no change", "work of separation": "an error in a change of 1.04 J/m², against a bar of 0.45 and 0.54 for predicting no change"}}, "warnings": ["Only those faces of In₄Sn₃O₁₂ that have small cells were tried, so it may have one of lower energy.", "In₄Sn₃O₁₂ is an ordered cell, which stands for a crystal whose mixed atoms are usually disordered.", "Nothing tests how far the two crystals would react in time, or whether this interface could be grown. Other faces, endings or oxygen contents can give very different values."], "caution": "Some of these results are doubtful; see the notes after them.", "substrate": {"formula": "In4Sn3O12", "space_group": "P-1", "lattice_lengths_A": [6.178, 6.266, 12.492], "face": "(01-1)", "cells_in_the_ending": 1, "outer_planes_before_relaxing": "O₄, O₂ at 0.6 Å, InSn₃ at 0.9 Å, In₃O at 1.2 Å", "on_the_relaxed_bare_face": "each element's outermost atom lies at a depth of 0.0 Å for O, 0.8 Å for In and 1.0 Å for Sn", "hse06_gap_eV": 2.78, "r2scan_rvv10_gap_without_spin_orbit_coupling_eV": 1.78, "spin_orbit_coupling_included": true, "bare_ionisation_energy_eV": 8.23, "bare_electron_affinity_eV": 5.45}, "film": {"formula": "TiC", "space_group": "Fm-3m", "lattice_lengths_A": [4.326, 4.326, 4.326], "face": "(100)", "cells_in_the_ending": 1, "outer_planes_before_relaxing": "TiC, TiC at 2.2 Å", "on_the_relaxed_bare_face": "each element's outermost atom lies at a depth of 0.0 Å for C and 0.1 Å for Ti", "note": "The lattice lengths are the unstrained crystal's, and the bare levels the strained film's.", "bare_work_function_eV": 4.68}, "fit": "8 cells of TiC(100) on 1 of In₄Sn₃O₁₂(01-1), with [01-1] along [100], in 78.2 Å² and 248 atoms; the film is strained by +3.4% and +1.0% in the plane and −0.8% along its normal", "values": {"electron_barrier_eV": -0.42, "hole_barrier_eV": 3.2, "work_of_separation_J_per_m2": 1.54, "shortest_distance_across_A": 1.41, "interface_dipole_eV": -0.35}, "standard_errors": {"work_of_separation_J_per_m2": 0.01, "electron_barrier_eV": 0.42, "hole_barrier_eV": 0.42, "interface_dipole_eV": 0.42, "shortest_distance_across_A": 0.01}, "definitions": {"electron_barrier_eV": "The substrate's conduction edge less the Fermi level.", "hole_barrier_eV": "The Fermi level less the substrate's valence edge.", "work_of_separation_J_per_m2": "The energy to part the interface into two relaxed slabs, with the film still strained.", "shortest_distance_across_A": "The shortest distance between an atom of the substrate and one of the film.", "interface_dipole_eV": "How far joining raises the film's levels against the substrate's, from where a common vacuum level puts them.", "standard_errors": "Rough allowances for tied endings, a field in a slab, charge in r²SCAN's bands or a semimetal's gap on the k-mesh. They aren't statistical, and leave out the method's own error."}, "search": ["the learned potential PET-MAD, with D3's dispersion, relaxed 32 placings of 2 pairs of endings, and has a work of separation of 1.83 J/m² for this one", "In₄Sn₃O₁₂ ends, before relaxing and in one cell of its face, in O₄, O₂ at 0.6 Å, InSn₃ at 0.9 Å, In₃O at 1.2 Å", "TiC ends, before relaxing and in one cell of its face, in TiC, TiC at 2.2 Å"], "other_endings": ["in the same DFT with In₄Sn₃O₁₂ ending in O₂, O₃ at 0.4 Å, In₃O at 0.9 Å, InSn₃ at 1.2 Å, which ranks 0.00 J/m² behind: electron barrier −0.34 eV, hole barrier 3.12 eV, dipole −0.34 eV and work of separation 1.56 J/m², with a bare ionisation energy of 8.14 eV for In₄Sn₃O₁₂ and C–O nearest across (its joined cell's furthest atom, of O, moved 0.85 Å; less sure, for charge in r²SCAN's own bands, a negative barrier and the start of a reaction or of mixing)", "another pair of endings ties with the first, in this ranking or in the potential's alone, so its values could have come first"], "bonding": "shortest distance across 1.41 Å (C–O, the film's atom first); contacts within 1.17 times their covalent radii and 0.7 Å of both atoms' shortest: C–O 1.3 per nm² at 1.41 Å, Ti–O 6.4 per nm² at 2.00–2.53 Å, C–In 1.3 per nm² at 2.42 Å, C–Sn 3.8 per nm² at 2.45–2.47 Å, Ti–In 2.6 per nm² at 3.02–3.25 Å", "structure": {"cell_A": [[6.178, 0.0, 0.0], [-3.084, 12.652, 0.0], [0.0, 0.0, 50.4]], "symbols": "O O O O O O In Sn Sn Sn In In In O O O O O O O O O O O O In In In Sn Sn Sn In O O O O O O O O O O O O In Sn Sn Sn In In In O O O O O O O O O O O O In In In Sn Sn Sn In O O O O O O O O O O O O In Sn Sn Sn In In In O O O O O O O O O O O O In In In Sn Sn Sn In O O O O O O O O O O O O In Sn Sn Sn In In In O O O O O O O O O O O O In In In Sn Sn Sn In O O O O O O Ti C Ti C Ti C Ti C Ti C Ti C Ti C Ti C Ti C Ti C Ti C Ti C Ti C Ti C Ti C Ti C Ti C Ti C Ti C Ti C Ti C Ti C Ti C Ti C Ti C Ti C Ti C Ti C Ti C Ti C Ti C Ti C Ti C Ti C Ti C Ti C Ti C Ti C Ti C Ti C Ti C Ti C Ti C Ti C Ti C Ti C Ti C Ti C", "substrate_atoms": 152, "positions_from_the_learned_potential_A": [[-0.54, 9.84, 7.67], [2.55, 8.16, 7.87], [2.65, 11.39, 8.09], [-0.32, 6.12, 7.91], [-0.23, 3.13, 8.14], [2.62, 4.43, 8.18], [-1.49, 8.03, 8.46], [-1.58, 11.31, 8.69], [4.68, 4.65, 8.68], [1.66, 2.68, 8.71], [1.66, 6.46, 8.73], [5.01, 0.62, 8.8], [1.42, 9.78, 8.74], [1.01, 0.75, 8.55], [3.59, 2.14, 9.15], [0.28, 11.83, 9.32], [3.77, 6.38, 9.51], [-2.11, 9.63, 9.76], [0.41, 8.1, 9.73], [4.87, 4.27, 10.66], [1.38, 2.7, 10.72], [1.46, 5.96, 10.9], [5.05, 0.69, 10.96], [1.71, 10.18, 11.03], [-1.81, 11.83, 11.19], [3.82, 2.56, 11.37], [0.4, 11.73, 11.49], [3.54, 6.0, 11.61], [3.61, 9.85, 11.68], [0.72, 7.9, 11.72], [0.68, 1.05, 11.81], [0.52, 4.42, 11.9], [2.8, 7.98, 12.03], [-0.61, 9.43, 12.23], [-0.72, 6.42, 12.38], [2.7, 1.1, 12.43], [2.88, 4.14, 12.55], [-0.46, 2.64, 12.65], [0.62, 11.61, 13.6], [3.42, 10.1, 13.7], [0.54, 0.47, 13.81], [0.84, 7.83, 13.87], [0.72, 4.87, 14.04], [3.47, 6.27, 14.27], [-0.4, 9.86, 14.37], [2.54, 0.57, 14.47], [-0.62, 6.39, 14.5], [2.65, 4.39, 14.58], [2.73, 8.27, 14.67], [-0.27, 2.49, 14.73], [2.48, 11.67, 14.84], [1.9, 2.48, 14.91], [4.56, 4.04, 15.19], [4.38, 0.96, 15.24], [-1.37, 8.28, 15.32], [-1.15, 11.54, 15.55], [1.44, 9.92, 15.64], [-0.31, 6.17, 16.5], [2.28, 4.56, 16.6], [2.5, 7.82, 16.83], [-0.16, 2.48, 16.91], [2.75, 12.05, 16.96], [2.31, 0.96, 17.24], [4.83, 4.43, 17.31], [4.49, 0.95, 17.42], [-1.59, 7.83, 17.48], [-1.52, 11.71, 17.57], [1.75, 9.7, 17.65], [1.67, 2.87, 17.68], [1.53, 6.24, 17.78], [-2.34, 9.83, 17.88], [0.42, 11.22, 18.11], [0.3, 8.26, 18.28], [3.68, 2.97, 18.34], [3.89, 5.99, 18.45], [0.52, 4.49, 18.55], [4.71, 0.8, 19.5], [-1.75, 11.94, 19.6], [1.55, 2.31, 19.71], [1.85, 9.67, 19.77], [1.73, 6.72, 19.94], [-1.7, 8.11, 20.18], [0.61, 11.7, 20.27], [3.56, 2.41, 20.38], [0.39, 8.24, 20.4], [3.66, 6.23, 20.48], [-2.44, 10.11, 20.57], [0.74, 4.33, 20.63], [0.39, 0.86, 20.74], [2.91, 4.32, 20.81], [-0.6, 5.89, 21.1], [5.39, 2.8, 21.14], [-0.36, 10.12, 21.22], [2.94, 0.73, 21.45], [2.45, 11.76, 21.55], [0.7, 8.02, 22.41], [3.29, 6.4, 22.5], [3.52, 9.66, 22.73], [0.85, 4.32, 22.81], [0.67, 1.24, 22.86], [3.33, 2.81, 23.14], [-0.33, 6.27, 23.22], [-0.68, 2.8, 23.32], [-0.58, 9.67, 23.38], [2.58, 0.9, 23.47], [2.76, 11.54, 23.55], [2.68, 4.72, 23.58], [2.54, 8.08, 23.69], [-1.33, 11.67, 23.78], [4.51, 0.41, 24.01], [1.31, 10.11, 24.18], [4.69, 4.82, 24.24], [-1.28, 7.83, 24.36], [1.53, 6.33, 24.45], [-0.43, 2.63, 25.44], [2.38, 1.17, 25.53], [2.57, 4.15, 25.67], [2.85, 11.52, 25.69], [2.72, 8.54, 25.85], [-0.67, 9.98, 26.05], [4.72, 0.92, 26.16], [4.59, 4.22, 26.28], [1.4, 10.1, 26.25], [-1.53, 8.12, 26.32], [-1.41, 11.96, 26.41], [1.67, 6.02, 26.5], [1.42, 2.67, 26.74], [3.93, 6.14, 26.97], [0.34, 7.6, 26.88], [0.19, 4.55, 27.19], [0.65, 12.03, 27.11], [4.02, 2.61, 27.48], [0.46, 0.84, 27.52], [1.53, 9.83, 28.26], [-1.84, 8.42, 28.3], [-1.51, 11.32, 28.76], [1.83, 6.06, 28.66], [1.79, 3.18, 28.81], [4.53, 4.65, 29.47], [0.63, 8.05, 28.9], [0.5, 4.61, 29.5], [0.5, 11.64, 29.19], [3.64, 2.76, 29.52], [0.66, 0.44, 29.52], [3.73, 6.56, 29.16], [3.47, 9.79, 29.63], [2.65, 0.93, 29.77], [5.39, 1.77, 29.96], [2.36, 11.59, 30.0], [-0.7, 7.04, 30.09], [0.17, 9.71, 30.76], [2.41, 7.99, 30.09], [0.71, 3.16, 42.64], [5.35, 1.58, 42.73], [5.35, 1.58, 40.57], [0.71, 3.16, 40.58], [0.71, 3.16, 38.44], [5.35, 1.58, 38.45], [5.35, 1.58, 36.31], [0.71, 3.16, 36.3], [0.7, 3.15, 34.19], [5.36, 1.6, 34.16], [5.37, 1.64, 32.01], [0.7, 3.21, 31.99], [3.8, 3.16, 42.64], [2.26, 1.58, 42.73], [2.26, 1.58, 40.57], [3.8, 3.16, 40.58], [3.8, 3.16, 38.44], [2.26, 1.58, 38.45], [2.26, 1.58, 36.31], [3.8, 3.16, 36.3], [3.8, 3.14, 34.19], [2.26, 1.58, 34.15], [2.31, 1.54, 32.08], [3.76, 3.13, 31.88], [0.72, 6.32, 42.64], [-0.83, 4.74, 42.73], [-0.83, 4.74, 40.57], [0.72, 6.32, 40.58], [0.72, 6.32, 38.44], [-0.83, 4.74, 38.45], [-0.83, 4.74, 36.31], [0.71, 6.32, 36.3], [0.7, 6.33, 34.2], [-0.85, 4.73, 34.15], [-0.85, 4.75, 32.13], [0.76, 6.26, 32.07], [3.8, 6.32, 42.64], [2.26, 4.74, 42.73], [2.26, 4.74, 40.57], [3.8, 6.32, 40.58], [3.8, 6.32, 38.44], [2.26, 4.74, 38.45], [2.26, 4.74, 36.31], [3.8, 6.33, 36.31], [3.81, 6.34, 34.2], [2.26, 4.72, 34.18], [2.22, 4.73, 32.18], [3.77, 6.28, 32.07], [0.72, 9.49, 42.64], [-0.83, 7.9, 42.73], [-0.83, 7.91, 40.57], [0.72, 9.48, 40.58], [0.72, 9.49, 38.44], [-0.83, 7.9, 38.45], [-0.83, 7.92, 36.3], [0.71, 9.49, 36.28], [0.71, 9.47, 34.1], [-0.83, 7.89, 34.13], [-0.85, 7.83, 31.99], [0.74, 9.49, 31.98], [3.81, 9.49, 42.64], [2.26, 7.9, 42.73], [2.26, 7.91, 40.57], [3.8, 9.48, 40.58], [3.81, 9.49, 38.44], [2.26, 7.9, 38.45], [2.26, 7.92, 36.3], [3.81, 9.49, 36.29], [3.8, 9.48, 34.12], [2.25, 7.91, 34.16], [2.31, 7.76, 32.06], [3.83, 9.52, 31.97], [0.72, 12.65, 42.64], [-0.83, 11.07, 42.73], [-0.83, 11.07, 40.57], [0.72, 12.65, 40.58], [0.72, 12.65, 38.44], [-0.83, 11.07, 38.45], [-0.82, 11.06, 36.3], [0.72, 12.65, 36.31], [3.83, 0.01, 34.2], [-0.83, 11.08, 34.16], [-0.82, 11.12, 32.16], [0.73, 12.62, 32.1], [-2.37, 12.65, 42.64], [2.26, 11.07, 42.73], [2.26, 11.07, 40.57], [-2.37, 12.65, 40.58], [-2.37, 12.65, 38.44], [2.26, 11.07, 38.45], [2.27, 11.06, 36.3], [0.72, 0.0, 36.3], [0.72, 0.03, 34.2], [2.28, 11.08, 34.15], [2.3, 11.21, 32.09], [0.77, 0.04, 31.95]], "relaxed_positions_A": [[-0.54, 9.84, 7.67], [2.55, 8.16, 7.87], [2.65, 11.39, 8.09], [-0.32, 6.12, 7.91], [-0.23, 3.13, 8.14], [2.62, 4.43, 8.18], [-1.49, 8.03, 8.46], [-1.58, 11.31, 8.69], [4.68, 4.65, 8.68], [1.66, 2.68, 8.71], [1.66, 6.46, 8.73], [5.01, 0.62, 8.8], [1.42, 9.78, 8.74], [1.01, 0.75, 8.55], [3.59, 2.14, 9.15], [0.28, 11.83, 9.32], [3.77, 6.38, 9.51], [-2.11, 9.63, 9.76], [0.41, 8.1, 9.73], [4.87, 4.27, 10.66], [1.38, 2.7, 10.72], [1.46, 5.96, 10.9], [5.05, 0.69, 10.96], [1.71, 10.18, 11.03], [-1.81, 11.83, 11.19], [3.82, 2.56, 11.37], [0.4, 11.73, 11.49], [3.54, 6.0, 11.61], [3.61, 9.85, 11.68], [0.72, 7.9, 11.72], [0.68, 1.05, 11.81], [0.52, 4.42, 11.9], [2.8, 7.98, 12.03], [-0.61, 9.43, 12.23], [-0.72, 6.42, 12.38], [2.7, 1.1, 12.43], [2.88, 4.14, 12.55], [-0.46, 2.64, 12.65], [0.62, 11.61, 13.6], [3.42, 10.1, 13.7], [0.54, 0.47, 13.81], [0.84, 7.83, 13.87], [0.72, 4.87, 14.04], [3.47, 6.27, 14.27], [-0.4, 9.86, 14.37], [2.54, 0.57, 14.47], [-0.62, 6.39, 14.5], [2.65, 4.39, 14.58], [2.73, 8.27, 14.67], [-0.27, 2.49, 14.73], [2.48, 11.67, 14.84], [1.9, 2.48, 14.91], [4.56, 4.04, 15.19], [4.38, 0.96, 15.24], [-1.37, 8.28, 15.32], [-1.15, 11.54, 15.55], [1.44, 9.92, 15.64], [-0.31, 6.17, 16.5], [2.28, 4.56, 16.6], [2.5, 7.82, 16.83], [-0.16, 2.48, 16.91], [2.75, 12.05, 16.96], [2.31, 0.96, 17.24], [4.83, 4.43, 17.31], [4.49, 0.95, 17.42], [-1.59, 7.83, 17.48], [-1.52, 11.71, 17.57], [1.75, 9.7, 17.65], [1.67, 2.87, 17.68], [1.53, 6.24, 17.78], [-2.34, 9.83, 17.88], [0.42, 11.22, 18.11], [0.3, 8.26, 18.28], [3.68, 2.97, 18.34], [3.89, 5.99, 18.45], [0.52, 4.49, 18.55], [4.71, 0.8, 19.5], [-1.75, 11.94, 19.6], [1.55, 2.31, 19.71], [1.85, 9.67, 19.77], [1.73, 6.72, 19.94], [-1.7, 8.11, 20.18], [0.61, 11.7, 20.27], [3.56, 2.41, 20.38], [0.39, 8.24, 20.4], [3.66, 6.23, 20.48], [-2.44, 10.11, 20.57], [0.74, 4.33, 20.63], [0.39, 0.86, 20.74], [2.91, 4.32, 20.81], [-0.6, 5.89, 21.1], [5.39, 2.8, 21.14], [-0.36, 10.12, 21.22], [2.94, 0.73, 21.45], [2.45, 11.76, 21.55], [0.7, 8.02, 22.41], [3.29, 6.4, 22.5], [3.52, 9.66, 22.73], [0.85, 4.32, 22.81], [0.67, 1.24, 22.86], [3.33, 2.81, 23.14], [-0.33, 6.27, 23.22], [-0.68, 2.8, 23.32], [-0.58, 9.67, 23.38], [2.58, 0.9, 23.47], [2.76, 11.54, 23.55], [2.68, 4.72, 23.58], [2.54, 8.08, 23.69], [-1.33, 11.67, 23.78], [4.51, 0.41, 24.01], [1.31, 10.11, 24.18], [4.69, 4.82, 24.24], [-1.28, 7.83, 24.36], [1.53, 6.33, 24.45], [-0.43, 2.63, 25.43], [2.35, 1.15, 25.52], [2.56, 4.12, 25.63], [2.86, 11.52, 25.68], [2.73, 8.57, 25.84], [-0.68, 9.94, 26.06], [4.72, 0.93, 26.18], [4.6, 4.24, 26.28], [1.39, 10.09, 26.25], [-1.53, 8.06, 26.36], [-1.42, 11.94, 26.45], [1.74, 6.04, 26.52], [1.43, 2.67, 26.74], [3.93, 6.13, 26.79], [0.37, 7.6, 26.86], [0.21, 4.57, 27.16], [0.65, 12.02, 27.09], [4.0, 2.63, 27.45], [0.43, 0.85, 27.51], [1.54, 9.83, 28.24], [-1.85, 8.31, 28.38], [-1.53, 11.32, 28.71], [1.91, 6.05, 28.67], [1.76, 3.17, 28.83], [4.52, 4.62, 29.42], [0.6, 8.06, 28.89], [0.47, 4.66, 29.43], [0.5, 11.64, 29.18], [3.64, 2.75, 29.5], [0.66, 0.45, 29.53], [3.68, 6.55, 29.55], [3.45, 9.79, 29.6], [2.66, 0.91, 29.69], [5.37, 1.77, 29.95], [2.36, 11.59, 30.0], [-0.58, 6.92, 30.1], [0.09, 9.71, 30.73], [2.32, 8.06, 30.12], [0.7, 3.2, 42.65], [5.34, 1.62, 42.75], [5.34, 1.62, 40.59], [0.7, 3.2, 40.6], [0.7, 3.2, 38.46], [5.34, 1.62, 38.46], [5.34, 1.62, 36.34], [0.7, 3.2, 36.31], [0.69, 3.18, 34.22], [5.35, 1.63, 34.17], [5.36, 1.67, 32.04], [0.69, 3.25, 31.99], [3.79, 3.2, 42.65], [2.25, 1.62, 42.75], [2.25, 1.62, 40.59], [3.79, 3.2, 40.6], [3.79, 3.2, 38.46], [2.25, 1.62, 38.46], [2.25, 1.61, 36.33], [3.79, 3.19, 36.31], [3.79, 3.18, 34.21], [2.25, 1.62, 34.17], [2.29, 1.57, 32.11], [3.76, 3.16, 31.91], [0.7, 6.36, 42.65], [-0.84, 4.78, 42.75], [-0.84, 4.78, 40.59], [0.7, 6.36, 40.6], [0.7, 6.36, 38.46], [-0.84, 4.78, 38.46], [-0.84, 4.78, 36.33], [0.7, 6.36, 36.32], [0.7, 6.37, 34.22], [-0.85, 4.77, 34.16], [-0.84, 4.78, 32.14], [0.77, 6.3, 32.12], [3.79, 6.36, 42.65], [2.25, 4.78, 42.75], [2.25, 4.78, 40.59], [3.79, 6.36, 40.6], [3.79, 6.36, 38.46], [2.25, 4.78, 38.46], [2.25, 4.78, 36.33], [3.79, 6.36, 36.31], [3.8, 6.37, 34.2], [2.25, 4.76, 34.18], [2.21, 4.76, 32.17], [3.76, 6.32, 31.99], [0.71, 9.52, 42.65], [-0.84, 7.94, 42.75], [-0.84, 7.94, 40.59], [0.7, 9.52, 40.6], [0.71, 9.53, 38.46], [-0.84, 7.94, 38.46], [-0.84, 7.95, 36.31], [0.7, 9.53, 36.3], [0.69, 9.52, 34.16], [-0.84, 7.93, 34.14], [-0.8, 7.91, 32.02], [0.74, 9.54, 31.97], [3.79, 9.52, 42.65], [2.25, 7.94, 42.75], [2.25, 7.94, 40.59], [3.79, 9.52, 40.6], [3.79, 9.53, 38.46], [2.25, 7.94, 38.46], [2.25, 7.95, 36.33], [3.79, 9.52, 36.3], [3.79, 9.53, 34.16], [2.25, 7.95, 34.18], [2.28, 7.87, 32.11], [3.81, 9.56, 31.99], [0.71, 12.69, 42.65], [-0.84, 11.11, 42.75], [-0.84, 11.11, 40.59], [0.71, 12.69, 40.6], [0.71, 12.69, 38.46], [-0.84, 11.1, 38.46], [-0.83, 11.1, 36.32], [0.71, 12.69, 36.32], [3.82, 0.05, 34.21], [-0.83, 11.11, 34.18], [-0.82, 11.13, 32.16], [0.71, 12.65, 32.1], [-2.38, 12.69, 42.65], [2.25, 11.11, 42.75], [2.25, 11.11, 40.59], [-2.38, 12.69, 40.6], [-2.38, 12.69, 38.46], [2.25, 11.1, 38.46], [2.26, 11.1, 36.32], [0.71, 0.04, 36.31], [0.71, 0.07, 34.22], [2.27, 11.12, 34.17], [2.29, 11.21, 32.12], [0.76, 0.08, 31.97]], "largest_force_eV_per_A": 0.022}, "notes_on_the_results": {"known_limit": "Against measurements of liquid metals on crystals with a gap, this method's works of separation did worse than predicting no change. They are those of ideal, clean faces, and can be many times the measured ones, above all on diamond, SiC and nitrides. ", "warnings": ["The Fermi level has reached r²SCAN's own conduction band, whose carriers hold it back, so the barriers are less sure. The edges are read just behind the relaxed atoms.", "A negative barrier's size isn't reliable, since the edges were corrected after the charge had settled, and the k-mesh misses the band's extremum. It means that there is little or no barrier, and that the other is about the gap."]}, "run_times": ["structure search with the learned potential PET-MAD and D3 (248 atoms): 1,114 s on 16 vCPUs (AMD EPYC).", "r²SCAN+rVV10 potentials and edges of a bulk crystal in our DFT code (38 atoms): 14 s on 16 vCPUs (AMD EPYC).", "HSE06 band edges of a bulk crystal in our DFT code (38 atoms): 17 s on 60 vCPUs (AMD EPYC).", "r²SCAN+rVV10 relaxation of a slab in our DFT code, 5 runs (96 to 248 atoms): 67 to 1,295 s each on 16 vCPUs (AMD EPYC).", "r²SCAN+rVV10 single point of a slab in our DFT code, 4 runs (152 to 248 atoms): 120 to 373 s each on 60 vCPUs (AMD EPYC, Intel Xeon).", "r²SCAN+rVV10 single point of a slab in our DFT code (96 atoms): 42 s on 16 vCPUs (AMD EPYC)."]}